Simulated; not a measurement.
{"material": "amorphous Si₉₃La₇ oxynitride with 15% N", "family": "silicate, aluminate and oxynitride glasses", "design": {"Al": 0, "Mg": 0, "Sr": 0, "La": 7, "Y": 0, "Sc": 0, "Ta": 0, "Ti": 0, "nitrogen": 15}, "nominal_atomic_percent": {"Si": 32.89, "La": 2.48, "O": 54.94, "N": 9.7}, "method": "One small cell of this glass, which a learned potential quenched from the melt. r²SCAN in the DFT code relaxed the atoms without spin, in a cell whose volume the potential had set, and HSE06 was run on the result. A gap lies between a cell's highest filled and lowest empty levels at Γ, so tail and defect states count. The formation energy is from the elements' crystals and O₂ and N₂ molecules, with no correction. The quench is many orders of magnitude faster than any real melt's, and the glass has no hydrogen or pores, so a deposited film may be denser or lighter. This composition may crystallise, unmix or lose nitrogen when it is really melted.", "check_against_measurements": "None of these values has been checked against measurements.", "atoms_in_the_cell": {"La": 2, "N": 8, "O": 45, "Si": 27}, "shows_crystalline_order": false, "formation_energy_ev_per_atom": -2.619, "r2scan_gap_ev": 2.438, "hse06_gap_ev": 3.996, "relaxation": {"converged": true, "steps": 7, "energy_change_ev": -0.109, "largest_force_left_ev_per_angstrom": 0.023}, "structure_from_the_learned_potential": {"cubic_cell_side_angstrom": 10.517, "positions_angstrom": {"La": [[7.451, 8.096, 2.605], [10.342, 5.847, 4.462]], "N": [[8.274, 4.083, 4.326], [0.59, 7.52, 2.631], [5.707, 10.435, 9.551], [7.049, 4.023, 8.402], [7.682, 1.698, 10.488], [4.359, 3.17, 8.978], [3.82, 8.493, 10.462], [9.574, 2.922, 8.649]], "O": [[6.798, 6.49, 7.053], [1.009, 6.221, 6.625], [8.097, 4.028, 0.437], [5.064, 3.852, 6.466], [5.933, 6.957, 0.915], [7.581, 6.186, 9.752], [1.393, 1.272, 5.128], [4.399, 0.131, 1.594], [3.422, 5.8, 5.723], [4.696, 10.223, 4.373], [4.931, 8.441, 2.58], [7.535, 9.627, 0.973], [1.579, 7.043, 0.025], [6.254, 1.733, 7.586], [10.249, 7.911, 8.312], [9.114, 5.725, 7.552], [0.681, 5.129, 8.964], [3.037, 3.428, 4.78], [9.139, 2.297, 2.425], [0.09, 9.703, 4.246], [5.408, 4.694, 4.082], [0.281, 3.439, 4.352], [3.77, 5.855, 9.661], [7.278, 5.552, 2.257], [1.765, 2.621, 8.525], [3.268, 6.647, 1.891], [6.25, 8.197, 5.012], [8.243, 8.662, 6.754], [5.621, 4.514, 0.365], [10.271, 10.25, 6.845], [8.387, 7.013, 4.73], [5.679, 9.821, 6.839], [6.656, 3.01, 2.411], [0.704, 3.201, 0.291], [8.501, 9.98, 8.977], [3.821, 0.927, 7.655], [3.129, 0.783, 10.021], [1.228, 5.075, 2.042], [1.637, 7.749, 5.013], [9.301, 1.39, 4.916], [3.749, 8.279, 6.001], [1.866, 2.506, 2.637], [2.492, 9.509, 3.091], [3.176, 3.809, 0.78], [2.607, 7.463, 7.994]], "Si": [[7.888, 2.626, 1.405], [4.233, 4.479, 5.239], [2.901, 7.254, 9.564], [1.727, 3.617, 1.442], [5.659, 3.236, 7.822], [7.408, 10.516, 10.135], [6.862, 5.506, 0.589], [6.883, 4.328, 3.41], [5.001, 9.129, 5.575], [7.443, 7.531, 5.954], [9.246, 2.766, 4.029], [8.159, 3.058, 9.415], [4.462, 7.557, 1.255], [3.18, 1.904, 8.813], [7.615, 5.62, 8.197], [5.375, 0.421, 7.933], [4.264, 10.216, 10.509], [1.62, 6.651, 1.622], [4.062, 9.81, 2.937], [0.003, 0.387, 5.357], [0.071, 6.294, 7.971], [2.576, 7.121, 6.306], [4.193, 4.365, 10.185], [1.235, 8.65, 3.702], [1.735, 2.616, 4.262], [0.491, 3.467, 9.189], [9.354, 9.224, 7.786]]}}, "structure_relaxed_by_dft": {"cubic_cell_side_angstrom": 10.517, "positions_angstrom": {"La": [[7.415, 8.118, 2.601], [10.349, 5.829, 4.501]], "N": [[8.233, 4.063, 4.347], [0.646, 7.498, 2.667], [5.703, 10.462, 9.542], [7.03, 4.029, 8.409], [7.69, 1.692, 10.473], [4.363, 3.169, 8.968], [3.834, 8.5, 10.479], [9.563, 2.933, 8.641]], "O": [[6.796, 6.476, 7.043], [1.017, 6.186, 6.649], [8.079, 4.018, 0.43], [5.045, 3.845, 6.444], [5.962, 6.954, 0.913], [7.594, 6.178, 9.753], [1.4, 1.277, 5.112], [4.421, 0.127, 1.6], [3.432, 5.829, 5.721], [4.753, 10.216, 4.35], [4.931, 8.418, 2.573], [7.515, 9.644, 0.977], [1.602, 7.043, 0.028], [6.259, 1.745, 7.56], [10.267, 7.911, 8.319], [9.113, 5.751, 7.536], [0.662, 5.131, 8.989], [2.992, 3.473, 4.778], [9.091, 2.279, 2.435], [0.105, 9.707, 4.25], [5.388, 4.71, 4.068], [0.254, 3.428, 4.33], [3.804, 5.884, 9.652], [7.297, 5.545, 2.26], [1.765, 2.635, 8.549], [3.297, 6.617, 1.877], [6.265, 8.191, 5.031], [8.275, 8.633, 6.747], [5.602, 4.527, 0.386], [10.279, 10.253, 6.852], [8.382, 7.012, 4.704], [5.69, 9.843, 6.838], [6.633, 3.006, 2.401], [0.66, 3.185, 0.308], [8.502, 9.961, 8.977], [3.807, 0.938, 7.665], [3.121, 0.789, 10.042], [1.231, 5.064, 2.029], [1.604, 7.77, 5.066], [9.297, 1.379, 4.921], [3.759, 8.301, 5.979], [1.881, 2.51, 2.628], [2.523, 9.5, 3.133], [3.147, 3.815, 0.726], [2.605, 7.494, 7.998]], "Si": [[7.864, 2.613, 1.396], [4.217, 4.498, 5.233], [2.918, 7.27, 9.564], [1.717, 3.604, 1.425], [5.657, 3.244, 7.806], [7.405, 10.514, 10.125], [6.881, 5.473, 0.585], [6.863, 4.313, 3.403], [5.021, 9.138, 5.572], [7.464, 7.505, 5.95], [9.217, 2.76, 4.032], [8.154, 3.055, 9.408], [4.484, 7.528, 1.245], [3.171, 1.911, 8.829], [7.618, 5.613, 8.191], [5.359, 0.451, 7.921], [4.264, 10.224, 10.515], [1.645, 6.63, 1.622], [4.087, 9.797, 2.934], [0.004, 0.391, 5.361], [0.072, 6.287, 7.99], [2.573, 7.138, 6.313], [4.193, 4.376, 10.162], [1.251, 8.653, 3.729], [1.715, 2.628, 4.247], [0.473, 3.457, 9.202], [9.367, 9.215, 7.79]]}}, "run_times": ["a learned potential's quench at 7 K/ps in LAMMPS, 4 melts to a run, 4 runs (399 to 401 atoms): 4,479 to 5,190 s each on 4 vCPUs (AMD EPYC).", "a learned potential's quench of 6 small cells in LAMMPS (82 atoms): 293 s on 4 vCPUs (AMD EPYC).", "r²SCAN relaxation, 6 runs (82 atoms): 22 to 49 s each on 16 vCPUs (AMD EPYC, Intel Xeon).", "r²SCAN single point, 6 runs (82 atoms): 5 to 18 s each on 16 vCPUs (AMD EPYC, Intel Xeon).", "HSE06 single point, 6 runs (82 atoms): 12 to 20 s each on 16 vCPUs (AMD EPYC, Intel Xeon)."]}